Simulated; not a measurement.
{"material": "Imma Zn₂SnO₄(011) [spinel (111)] on P6₃/mmc K₃As(10-10)", "family": "junctions of semiconductors and insulators", "design": {"substrate": "K3As", "film": "Zn2SnO4", "fit": 1}, "method": "One abrupt interface between two stoichiometric slabs in vacuum, at 0 K, with the film strained to the substrate. Indices are on the axes of each space group's standard setting. Each crystal was relaxed beforehand in r²SCAN+rVV10 in VASP. The learned potential PET-MAD ranked its faces and endings, and with D3 chose the arrangement, and but for magnetic metals and some other magnets set the film's thinning and inner displacements and each slab's far face, which DFT holds as they are. r²SCAN+rVV10 in our DFT code (PAW, 480 eV, dipole correction) relaxed up to 6 Å on each side of the interface, and the same atoms of each slab alone, for up to three pairs of endings. The values are those of the pair with the highest work of separation less the cost of its two cuts, which is the potential's less what the bare slabs gain in DFT. Band edges are those of the unstrained bulk crystals in HSE06, plus any spin–orbit shift from r²SCAN in VASP, lined up by the atoms' potentials in each slab's middle, and followed to the interface along any field there.", "check_against_measurements": {"summary": "The valence offsets were compared with published measurements on 103 pairs, whatever face was measured, and the conduction offsets on 40, many of them derived from measured gaps. They were 0.91 and 0.93 eV off (root mean square). Half of the valence offsets were within 0.38 eV, but 19 missed by over 1 eV, and the worst by 3.9 eV. Sorted afterwards, those with a face that is said to be made neutral by a partly filled plane, or with a warning of a field, did no better than predicting no change, and those with a gap of over 6 eV were about 1.2 eV off. The work and the dipole are unchecked. About a fifth of the library was added after this comparison: most of its magnets, ordered alloys and semimetals, every crystal of over 24 atoms, and those with Pr, Nd or a noble gas.", "properties": {"valence offset": {"bar": "missed, with a mean error in a change of 0.92 eV, against a bar of 0.35 and 1.76 for predicting no change", "least_change_taken_as_resolved": "0.95 eV"}, "conduction offset": {"bar": "missed, with a mean error in a change of 0.70 eV, against a bar of 0.35 and 1.42 for predicting no change", "least_change_taken_as_resolved": "0.95 eV"}}}, "known_limit": "Our DFT code often warns that a k-mesh, which is shifted off Γ, lacks the crystal's symmetry. For 107 bulk crystals with that warning, the HSE06 gaps were within 0.1 eV of VASP's. Its effect on the slabs is untested.", "warnings": ["Zn₂SnO₄ is a small ordered cell, which stands for a crystal whose mixed atoms are usually disordered. Its gap and band edges may differ from a random one's by a few tenths of an eV.", "Nothing tests how far the two crystals would react in time, or whether this interface could be grown. Other faces, endings or oxygen contents can give very different values."], "caution": "Some of these results are doubtful; see the notes after them.", "substrate": {"formula": "K3As", "space_group": "P6_3/mmc", "lattice_lengths_A": [5.755, 5.755, 10.17], "face": "(10-10)", "cells_in_the_ending": 1, "outer_planes_before_relaxing": "K, K₂As at 1.7 Å (the cut goes through a plane of K₂, and leaves it partly filled, with K)", "on_the_relaxed_bare_face": "each element's outermost atom lies at a depth of 0.0 Å for K and 1.8 Å for As", "hse06_gap_eV": 0.73, "r2scan_rvv10_gap_without_spin_orbit_coupling_eV": 0.5, "spin_orbit_coupling_included": true, "bare_ionisation_energy_eV": 2.48, "bare_electron_affinity_eV": 1.75}, "film": {"formula": "Zn2SnO4", "space_group": "Imma", "lattice_lengths_A": [5.984, 6.236, 8.66], "face": "(011)", "cells_in_the_ending": 2, "outer_planes_before_relaxing": "O₄, Zn₂ at 0.7 Å, Sn₂ at 1.3 Å, Zn₂ at 1.8 Å", "on_the_relaxed_bare_face": "each element's outermost atom lies at a depth of 0.0 Å for O, 0.7 Å for Zn and 1.0 Å for Sn", "note": "The lattice lengths are the unstrained crystal's, and the bare levels the strained film's.", "hse06_gap_eV": 2.82, "r2scan_rvv10_gap_without_spin_orbit_coupling_eV": 1.53, "spin_orbit_coupling_included": true, "bare_ionisation_energy_eV": 7.7, "bare_electron_affinity_eV": 4.89}, "fit": "2 cells of Zn₂SnO₄(011) on 1 of K₃As(10-10), with [100] along [1-210], in 58.5 Å² and 180 atoms; the film is strained by −3.8% and −4.7% in the plane and +3.1% along its normal", "values": {"valence_offset_eV": -2.89, "conduction_offset_eV": -0.8, "work_of_separation_J_per_m2": 1.44, "shortest_distance_across_A": 2.5, "interface_dipole_eV": 2.34, "alignment": "a broken gap (type III), with the lower conduction edge in Zn₂SnO₄ and the higher valence edge in K₃As"}, "standard_errors": {"valence_offset_eV": 0.2, "conduction_offset_eV": 0.2, "interface_dipole_eV": 0.2}, "definitions": {"valence_offset_eV": "The film's valence edge less the substrate's.", "conduction_offset_eV": "The film's conduction edge less the substrate's.", "work_of_separation_J_per_m2": "The energy to part the interface into two relaxed slabs, with the film still strained.", "shortest_distance_across_A": "The shortest distance between an atom of the substrate and one of the film.", "interface_dipole_eV": "How far joining raises the film's levels against the substrate's, from where a common vacuum level puts them.", "standard_errors": "Rough allowances for tied endings, a field in a slab, charge in r²SCAN's bands or a semimetal's gap on the k-mesh. They aren't statistical, and leave out the method's own error."}, "search": ["the learned potential PET-MAD, with D3's dispersion, relaxed 30 placings of 3 pairs of endings, and has a work of separation of 1.52 J/m² for this one", "K₃As ends, before relaxing and in one cell of its face, in K, K₂As at 1.7 Å (the cut goes through a plane of K₂, and leaves it partly filled, with K)", "Zn₂SnO₄(011) is made neutral by a partly filled outer plane, and ends, before relaxing and in 2 cells of its face, in O₄, Zn₂ at 0.7 Å, Sn₂ at 1.3 Å, Zn₂ at 1.8 Å", "Zn₂SnO₄'s indices are on its ordered cell's axes, and its (011) is the (111) face of its parent spinel"], "other_endings": ["in the same DFT with Zn₂SnO₄ ending in O₄, Zn₄Sn₂ at 1.3 Å, O₈ at 2.5 Å, which ranks 0.69 J/m² behind: valence offset −2.77 eV, conduction offset −0.69 eV, dipole +3.31 eV and work of separation 0.73 J/m², with a bare ionisation energy of 8.57 eV for Zn₂SnO₄ and O–K nearest across (its joined cell's furthest atom, of O, moved 1.60 Å; less sure, for a field in a slab, charge in r²SCAN's own bands, a rearranged joined cell and a rearranged bare slab)", "in the same DFT with Zn₂SnO₄ ending in another arrangement of the same planes, which ranks 0.76 J/m² behind: valence offset −2.31 eV, conduction offset −0.22 eV, dipole +3.11 eV and work of separation 0.60 J/m², with a bare ionisation energy of 7.90 eV for Zn₂SnO₄ and O–K nearest across (its joined cell's furthest atom, of K, moved 1.55 Å; less sure, for charge in r²SCAN's own bands, a rearranged joined cell and a rearranged bare slab)"], "bonding": "shortest distance across 2.50 Å (Zn–As, the film's atom first); contacts within 1.17 times their covalent radii and 0.7 Å of both atoms' shortest: Zn–As 1.7 per nm² at 2.50 Å, O–K 22.2 per nm² at 2.53–2.95 Å, Sn–As 1.7 per nm² at 2.65 Å, Zn–K 1.7 per nm² at 2.83 Å, Sn–K 3.4 per nm² at 3.30–3.33 Å", "structure": {"cell_A": [[5.755, 0.0, 0.0], [0.0, 10.17, 0.0], [0.0, 0.0, 64.0]], "symbols": "K K K As K K As K K K K As K K As K K K K As K K As K K K K As K K As K K K K As K K As K O O O O Zn Zn Sn Zn Zn Sn O O O O O O O O Zn Zn Sn Sn Zn Zn O O O O O O O O Zn Zn Sn Zn Zn Sn O O O O O O O O Zn Zn Sn Sn Zn Zn O O O O O O O O Zn Zn Sn Zn Zn Sn O O O O O O O O Zn Zn Sn Sn Zn Zn O O O O O O O O Zn Zn Sn Zn Zn Sn O O O O O O O O Zn Zn Sn Sn Zn Zn O O O O O O O O Zn Zn Sn Zn Zn Sn O O O O O O O O Zn Zn Sn Sn Zn Zn O O O O", "substrate_atoms": 40, "positions_from_the_learned_potential_A": [[2.88, 7.63, 6.57], [5.75, 4.32, 8.17], [5.75, 0.76, 8.17], [5.75, 7.63, 8.39], [2.87, 5.91, 9.95], [2.87, 9.34, 9.96], [2.87, 2.54, 9.79], [5.75, 7.62, 11.66], [5.75, 2.54, 11.51], [2.88, 4.25, 13.24], [2.88, 0.83, 13.24], [2.88, 7.63, 13.24], [0.0, 5.92, 14.9], [0.0, 9.34, 14.9], [0.0, 2.54, 14.9], [2.88, 7.63, 16.56], [2.88, 2.54, 16.56], [5.75, 4.25, 18.22], [5.75, 0.83, 18.22], [5.75, 7.63, 18.22], [2.88, 5.92, 19.88], [2.88, 9.34, 19.88], [2.88, 2.54, 19.88], [0.0, 7.63, 21.55], [0.0, 2.54, 21.55], [2.88, 4.25, 23.21], [2.88, 0.83, 23.21], [2.88, 7.63, 23.21], [0.0, 5.92, 24.87], [0.0, 9.34, 24.87], [0.0, 2.54, 24.87], [2.89, 7.32, 26.39], [2.88, 2.53, 26.74], [5.16, 4.77, 29.38], [0.41, 0.54, 29.21], [0.03, 7.67, 27.76], [2.12, 6.68, 30.07], [3.54, 9.22, 29.47], [2.98, 2.27, 30.57], [0.14, 2.41, 31.95], [2.98, 7.93, 57.43], [0.1, 2.84, 57.43], [0.1, 9.76, 57.26], [2.98, 4.68, 57.26], [4.38, 8.82, 56.31], [1.57, 8.82, 56.32], [0.1, 1.27, 56.2], [1.51, 3.73, 56.31], [4.45, 3.73, 56.32], [2.98, 6.35, 56.2], [0.11, 2.86, 54.93], [2.98, 7.94, 54.93], [2.98, 2.93, 55.03], [0.11, 8.02, 55.03], [4.47, 0.29, 54.97], [1.49, 0.29, 54.98], [1.6, 5.38, 54.97], [4.37, 5.38, 54.98], [2.98, 1.22, 54.11], [0.1, 6.31, 54.11], [0.11, 9.55, 53.69], [2.99, 4.47, 53.69], [0.11, 2.67, 53.05], [2.98, 7.76, 53.05], [4.33, 3.62, 52.33], [1.64, 3.63, 52.33], [1.45, 8.71, 52.33], [4.52, 8.71, 52.33], [0.11, 0.9, 52.34], [2.99, 5.98, 52.34], [2.99, 1.07, 52.18], [0.11, 6.16, 52.18], [1.55, 0.19, 51.04], [4.43, 0.2, 51.04], [2.98, 2.74, 51.04], [4.43, 5.28, 51.04], [1.55, 5.28, 51.04], [0.11, 7.82, 51.04], [2.99, 4.4, 49.89], [0.11, 9.49, 49.89], [0.11, 4.55, 49.73], [2.99, 9.63, 49.73], [1.62, 1.86, 49.74], [4.35, 1.86, 49.74], [4.5, 6.94, 49.74], [1.47, 6.94, 49.74], [0.11, 2.81, 48.92], [2.98, 7.89, 48.92], [2.99, 1.0, 48.43], [0.11, 6.09, 48.43], [2.98, 4.28, 47.93], [0.11, 9.37, 47.93], [1.47, 5.23, 47.12], [4.5, 5.23, 47.12], [4.35, 0.14, 47.12], [1.62, 0.14, 47.12], [2.99, 2.54, 47.12], [0.11, 7.63, 47.12], [0.11, 2.69, 46.96], [2.99, 7.77, 46.96], [4.43, 1.81, 45.82], [1.55, 1.81, 45.82], [0.11, 4.35, 45.82], [1.55, 6.89, 45.82], [4.43, 6.9, 45.82], [2.98, 9.44, 45.82], [0.11, 6.01, 44.68], [2.99, 0.93, 44.68], [2.99, 6.16, 44.52], [0.11, 1.07, 44.52], [4.5, 3.47, 44.52], [1.47, 3.47, 44.52], [1.62, 8.55, 44.52], [4.35, 8.56, 44.52], [2.98, 4.42, 43.71], [0.11, 9.5, 43.71], [0.11, 2.61, 43.21], [2.99, 7.7, 43.21], [0.11, 5.9, 42.72], [2.98, 0.81, 42.72], [4.35, 6.84, 41.9], [1.62, 6.84, 41.9], [1.47, 1.76, 41.9], [4.5, 1.76, 41.9], [0.11, 4.15, 41.91], [2.99, 9.24, 41.91], [2.99, 4.3, 41.75], [0.11, 9.38, 41.75], [1.55, 3.42, 40.6], [4.43, 3.42, 40.6], [2.98, 5.96, 40.6], [4.43, 8.5, 40.6], [1.55, 8.51, 40.6], [0.11, 0.88, 40.6], [2.99, 7.63, 39.46], [0.11, 2.54, 39.46], [0.11, 7.77, 39.3], [2.99, 2.69, 39.3], [1.62, 5.08, 39.3], [4.35, 5.08, 39.3], [4.5, 10.17, 39.3], [1.47, 10.17, 39.3], [0.11, 6.03, 38.49], [2.98, 0.95, 38.49], [2.99, 4.23, 37.99], [0.11, 9.31, 37.99], [2.98, 7.51, 37.5], [0.11, 2.42, 37.5], [1.48, 8.44, 36.69], [4.51, 8.44, 36.7], [4.35, 3.34, 36.6], [1.6, 3.35, 36.6], [2.94, 5.76, 36.69], [0.13, 0.7, 36.64], [0.12, 5.89, 36.53], [3.01, 0.85, 36.54], [4.34, 5.08, 35.43], [1.55, 5.07, 35.33], [0.11, 7.56, 35.41], [1.67, 10.06, 35.38], [4.41, 10.08, 35.4], [2.97, 2.45, 35.28], [0.17, 9.23, 34.34], [2.91, 4.16, 34.17], [3.1, 9.36, 34.08], [5.75, 4.26, 34.19], [4.43, 6.75, 34.19], [1.32, 6.69, 33.91], [1.61, 1.53, 34.08], [4.35, 1.58, 34.05], [2.94, 7.59, 33.19], [0.12, 2.45, 34.79], [5.57, 5.69, 32.8], [3.28, 0.43, 32.47], [0.54, 9.17, 32.48], [2.76, 4.22, 32.15], [4.96, 9.98, 31.52], [2.22, 8.81, 31.69], [1.02, 4.92, 31.47], [3.92, 5.82, 31.71]], "relaxed_positions_A": [[2.88, 7.63, 6.57], [5.75, 4.32, 8.17], [5.75, 0.76, 8.17], [5.75, 7.63, 8.39], [2.87, 5.91, 9.95], [2.87, 9.34, 9.96], [2.87, 2.54, 9.79], [5.75, 7.62, 11.66], [5.75, 2.54, 11.51], [2.88, 4.25, 13.24], [2.88, 0.83, 13.24], [2.88, 7.63, 13.24], [0.0, 5.92, 14.9], [0.0, 9.34, 14.9], [0.0, 2.54, 14.9], [2.88, 7.63, 16.56], [2.88, 2.54, 16.56], [5.75, 4.25, 18.22], [5.75, 0.83, 18.22], [5.75, 7.63, 18.22], [2.88, 5.92, 19.88], [2.88, 9.34, 19.88], [2.88, 2.54, 19.88], [0.0, 7.63, 21.55], [0.0, 2.54, 21.55], [2.88, 4.25, 23.21], [2.88, 0.83, 23.21], [2.88, 7.63, 23.21], [0.0, 5.92, 24.87], [0.0, 9.34, 24.87], [0.0, 2.54, 24.87], [2.89, 7.38, 26.38], [2.87, 2.54, 26.67], [5.15, 4.8, 29.33], [0.36, 0.58, 29.12], [0.03, 7.7, 27.84], [2.16, 6.67, 30.05], [3.47, 9.26, 29.44], [2.96, 2.28, 30.59], [0.12, 2.4, 31.9], [2.98, 7.93, 57.43], [0.11, 2.85, 57.43], [0.1, 9.77, 57.26], [2.98, 4.68, 57.26], [4.39, 8.82, 56.31], [1.58, 8.82, 56.32], [0.11, 1.27, 56.19], [1.51, 3.74, 56.31], [4.46, 3.74, 56.32], [2.99, 6.36, 56.19], [0.11, 2.86, 54.93], [2.99, 7.95, 54.93], [2.99, 2.94, 55.03], [0.11, 8.02, 55.03], [4.48, 0.3, 54.97], [1.5, 0.3, 54.98], [1.6, 5.38, 54.97], [4.38, 5.38, 54.98], [2.99, 1.23, 54.11], [0.11, 6.32, 54.11], [0.12, 9.56, 53.69], [2.99, 4.47, 53.69], [0.11, 2.68, 53.05], [2.99, 7.76, 53.05], [4.33, 3.63, 52.33], [1.65, 3.63, 52.33], [1.46, 8.71, 52.33], [4.53, 8.72, 52.33], [0.12, 0.9, 52.34], [2.99, 5.99, 52.34], [2.99, 1.08, 52.17], [0.11, 6.17, 52.17], [1.56, 0.2, 51.04], [4.43, 0.2, 51.04], [2.99, 2.74, 51.03], [4.43, 5.28, 51.04], [1.56, 5.29, 51.04], [0.11, 7.83, 51.03], [2.99, 4.41, 49.89], [0.11, 9.49, 49.89], [0.12, 4.55, 49.73], [2.99, 9.64, 49.73], [1.63, 1.86, 49.73], [4.35, 1.86, 49.74], [4.51, 6.95, 49.73], [1.48, 6.95, 49.74], [0.11, 2.81, 48.92], [2.99, 7.9, 48.92], [2.99, 1.01, 48.43], [0.11, 6.09, 48.43], [2.99, 4.29, 47.93], [0.11, 9.37, 47.93], [1.48, 5.23, 47.12], [4.51, 5.24, 47.12], [4.35, 0.15, 47.12], [1.63, 0.15, 47.12], [2.99, 2.55, 47.12], [0.12, 7.63, 47.12], [0.12, 2.69, 46.96], [2.99, 7.78, 46.96], [4.43, 1.81, 45.82], [1.56, 1.82, 45.82], [0.11, 4.36, 45.82], [1.56, 6.9, 45.82], [4.43, 6.9, 45.82], [2.99, 9.44, 45.82], [0.11, 6.02, 44.67], [2.99, 0.93, 44.67], [2.99, 6.16, 44.51], [0.12, 1.08, 44.51], [4.51, 3.47, 44.52], [1.48, 3.48, 44.52], [1.63, 8.56, 44.52], [4.35, 8.56, 44.52], [2.99, 4.42, 43.7], [0.11, 9.51, 43.7], [0.11, 2.62, 43.21], [2.99, 7.7, 43.21], [0.11, 5.9, 42.72], [2.99, 0.82, 42.72], [4.35, 6.85, 41.9], [1.63, 6.85, 41.9], [1.48, 1.76, 41.9], [4.51, 1.76, 41.9], [0.12, 4.16, 41.91], [2.99, 9.24, 41.91], [2.99, 4.3, 41.75], [0.12, 9.39, 41.75], [1.56, 3.42, 40.6], [4.43, 3.43, 40.6], [2.99, 5.97, 40.6], [4.43, 8.51, 40.6], [1.56, 8.51, 40.6], [0.11, 0.88, 40.6], [2.99, 7.63, 39.46], [0.11, 2.55, 39.46], [0.12, 7.78, 39.3], [2.99, 2.69, 39.3], [1.63, 5.09, 39.3], [4.35, 5.09, 39.3], [4.51, 10.17, 39.3], [1.48, 10.17, 39.3], [0.11, 6.04, 38.49], [2.99, 0.95, 38.49], [2.99, 4.23, 37.99], [0.11, 9.32, 37.99], [2.99, 7.51, 37.5], [0.11, 2.43, 37.5], [1.48, 8.44, 36.7], [4.52, 8.45, 36.71], [4.35, 3.35, 36.62], [1.61, 3.36, 36.62], [2.95, 5.77, 36.7], [0.13, 0.7, 36.66], [0.12, 5.9, 36.54], [3.02, 0.84, 36.54], [4.33, 5.09, 35.42], [1.54, 5.07, 35.33], [0.12, 7.56, 35.4], [1.69, 10.04, 35.36], [4.43, 10.08, 35.38], [2.97, 2.45, 35.28], [0.19, 9.23, 34.33], [2.91, 4.16, 34.19], [3.12, 9.35, 34.07], [5.74, 4.27, 34.18], [4.44, 6.75, 34.2], [1.33, 6.68, 33.92], [1.62, 1.53, 34.09], [4.34, 1.57, 34.06], [2.96, 7.56, 33.16], [0.12, 2.47, 34.73], [5.58, 5.72, 32.78], [3.26, 0.42, 32.45], [0.52, 9.14, 32.44], [2.75, 4.22, 32.15], [4.94, 10.0, 31.51], [2.22, 8.8, 31.69], [1.01, 4.92, 31.46], [3.88, 5.84, 31.76]], "largest_force_eV_per_A": 0.023}, "notes_on_the_results": {"warnings": ["K₃As's bare levels, and so the dipole, are those of its partly filled plane, and may be far from a real surface's. So may the line-up, where the crystals hardly bond.", "The slab of Zn₂SnO₄ carries a field, by which its levels are put 0.17 eV lower at the interface than in its middle. The values are less sure for that.", "Zn₂SnO₄'s bare levels, and so the dipole, are those of its partly filled plane, and may be far from a real surface's. So may the line-up, where the crystals hardly bond.", "In r²SCAN's narrower gaps the two crystals' bands overlap, so charge that passes between them may make the offsets too small.", "The joined cell has rearranged, moving an atom of K in K₃As by 1.4 Å and an atom of Zn in Zn₂SnO₄ by 1.5 Å, and another search could end elsewhere.", "Alone, the slab of Zn₂SnO₄ has rearranged, moving an atom of O by 1.3 Å, much as in the joined cell. Its bare levels are that slab's, and the work is measured against it."]}, "run_times": ["structure search with the learned potential PET-MAD and D3 (180 atoms): 732 s on 16 vCPUs (Intel Xeon).", "r²SCAN+rVV10 potentials and edges of a bulk crystal in our DFT code, 2 runs (8 to 14 atoms): 5 to 10 s each on 16 vCPUs (AMD EPYC).", "HSE06 band edges of a bulk crystal in our DFT code, 2 runs (8 to 14 atoms): 9 to 15 s each on 16 vCPUs (AMD EPYC).", "r²SCAN+rVV10 relaxation of a slab in our DFT code, 7 runs (40 to 180 atoms): 80 to 2,463 s each on 16 vCPUs (Intel Xeon).", "r²SCAN+rVV10 single point of a slab in our DFT code, 7 runs (40 to 180 atoms): 41 to 757 s each on 16 vCPUs (Intel Xeon)."]}